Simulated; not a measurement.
{"film": "amorphous In–Ga–Zn oxide (In:Ga:Zn = 1:2:1)", "defect": "an oxygen vacancy", "series": "Oxygen vacancies in amorphous In–Ga–Zn oxide (In:Ga:Zn = 1:2:1), from site to site", "method": "Plane-wave PAW DFT in our DFT code, at the one k-point (¼, ¼, ¼) and at the film's own fixed lattice. r²SCAN found the structures, with the middle of a smooth cutoff at 330 eV in the searches and then at 540 eV. HSE06, DD-PBE0 and HISS are single points at those structures, at 510 eV. DD-PBE0 has 1/ε∞ = 0.287 of exact exchange, by the film's calculated ε∞, and HISS is a double range-separated hybrid. An even number of electrons was relaxed without spin, and then tested for a lower magnetic state in r²SCAN, but in the hybrids only at saddles with a narrow gap. \"HSE06, relaxed\" is no single point, but has each structure converged again in HSE06. At each charge DFT relaxed starting structures about the site, and for a full shell that stayed there a learned potential proposed more. The lowest form at the site was taken, which needn't be the lowest in the cell. Where hops were searched, it then settled, step by step, into any lower minimum that it reaches with its electrons kept, either over less than 0.2 eV or, if that minimum is no hop away, by a way no higher than its lowest hop. Values are for the settled form unless they say otherwise. A vacancy lies at that O site of the perfect film which is left over when all O are matched to those by the least movement, so it can move while trapped electrons stay on some of the same metals. An ionised one often settles at another site, and its main level then includes that move. Annealing, which wasn't done, would let an ionised one find lower sites and the glass close up further about it, and so raise its levels. A hop moves an O or H by over 1.5 Å to another site, or changes what an H is bonded to. It keeps any trapped electrons at every minimum and saddle on its way, and in r²SCAN has a barrier back of at least 0.15 eV. Its barrier is r²SCAN's highest saddle over the start, with no zero-point energy or correction for images. Where it has several, those within 0.1 eV of that one were tested too, and some lower ones, as where its prefactor is large. Its rate adds the waiting time over any of them that lengthens the wait by a quarter or more in some method. An untested one may still be the slowest. A rate is along that one way, and counts no time in any minimum but the start. A hop's end may fall further. A single hop may be undone, so these aren't the activation energies of diffusion. Climbing-image nudged elastic bands (NEBs) ran towards the likeliest neighbouring minima. A saddle was sought at each hump, and any that converged was relaxed down both sides, until saddles, or NEBs with no hump, joined the two ends, or a few rounds had run. The lowest hops found are given, with each sort of end in turn. Rates are from harmonic transition-state theory with quantum modes and no thermal expansion, times Skodje and Truhlar's tunnelling factor for a parabolic barrier. A prefactor is one saddle's rate divided by exp(−barrier/kT), so it includes the zero-point energy, which the barrier leaves out. Every method's rate has r²SCAN's prefactor, in which any other mode within 15 cm⁻¹ of zero counts as 15. The modes are the whole cell's, at the lower cutoff. Structures and charges are r²SCAN's. In, Ga and Zn count as bonded to O within 2.65, 2.35 and 2.5 Å, and to H within 2.45, 2.2 and 2.25. A bond to O is broken or made if it passes that by 0.15 Å on both sides. Coordinates are in Å from the O, the vacant site, the H or the middle of two H.", "film's_making": "The film is modelled by 8 cubic, periodic and stoichiometric cells of 171 atoms, with no surface and no hydrogen of their own. A learned potential cooled each from a melt, at 10 K/ps from 1,900 to 700 K, at no pressure. r²SCAN relaxed the cells to zero pressure, though a cube keeps a shear stress of about 1 GPa, and aged them: it put a vacancy (neutral, and +2) or a proton at each O, or a hydride beside each metal atom, relaxed, undid that and relaxed again, and kept any form that was over 0.04 eV lower with no O–O or metal–metal bond. A wider search can still find lower ones. A sputtered or ALD film isn't made so, and its structure may differ.", "known_errors": "At 34 sites r²SCAN's search was repeated with twice the effort and another seed. Of their 50 lowest barriers, 37 stayed within 0.05 eV. The rest moved by a median of 24%, and three several-fold, mostly as the defect began in another form. At the full cutoff and with opposite finite differences, 12 hops' r²SCAN prefactors moved by 0.08 of a decade (root mean square; 20%), but the harmonic approximation itself wasn't tested. Converged again in cells eight times as large, in r²SCAN at the lower cutoff, 61 barriers moved by 0.10 eV (root mean square; 12% of their mean), and most where the defect rearranges the film widely. Nine more had saddles whose filled level lay over r²SCAN's conduction edge or within 0.3 eV of it, and at least four of those ionised. Even with their electrons kept at the defect, the nine fell by 25% on average (17% in HSE06 at those structures), and two by over 75%. At the same structures, 31 r²SCAN barriers differed in VASP by 0.05 eV (root mean square; 6%). Against the RPA at the same structures, 36 barriers of defects with H were on average 12% lower in r²SCAN, and 7 to 8% in HSE06 and DD-PBE0, while HISS's scattered by 12%. For 24 of bare vacancies, the root mean square difference was 5% in HSE06 and DD-PBE0, 10% in r²SCAN and 14% in HISS. ", "lab_check": "We found no measured barrier or rate that is known to be this defect's, so these values are unchecked. Models of films' anneals and transistors' drift that were built on like calculations have missed their tests against measurements.", "cell": {"atoms": "In18 Ga36 Zn18 O99", "side_Å": 12.83, "film's_density_g/cm³": 5.66}, "site": "cell 3, site 150 (InGa2Zn), an O that was chosen at random, apart from its cell's others", "charges": [{"charge": "+2", "start": {"vacant_O_site_in_the_perfect_film,_which_isn't_the_chosen_one": {"its_metals_(and_how_many_O_each_has)": "Ga at 1.80 Å (4 O), Ga at 1.94 Å (6 O), In at 2.11 Å (6 O)", "Bader_charge_e": -1.31, "electron's_potential_energy_over_the_mean_at_O_eV": 0.98}}, "search": "26 relaxations at neighbouring places, 39 NEBs and 56 saddles, after pooling with another search in this cell", "hops": [{"hop": "the vacancy moves", "saddles_on_the_way": 6, "at_the_highest": "a rearrangement on the way", "film's_change": {"furthest_move": "O by 1.57 Å", "move_over_0.5_Å": "12 O, 1 Zn, 3 Ga and 2 In", "bonds_broken": "1 In–O, 6 Ga–O and 3 Zn–O", "bonds_made": "4 In–O, 5 Ga–O and 2 Zn–O"}, "saddle": {"its_unstable_mode_moves_most": "O", "moving_O's_metals": "Zn at 1.88 Å (4 O), In at 2.15 Å (6 O), In at 2.35 Å (6 O)", "atoms_within_3.5_Å_of_the_moving_O_xyz": "O 0.00 0.00 0.00; Zn -0.01 1.11 1.51; In 0.02 -1.34 -1.68; In 2.31 -0.41 0.16; O 1.94 1.57 0.76; Ga -1.55 1.51 -1.49; Ga 0.19 -1.95 1.79; O 0.97 -2.50 0.11; O -1.25 0.09 -2.54; O 2.03 -0.63 -1.90; O -0.40 -0.48 2.90; Zn 1.33 2.60 -0.75; O -1.61 -2.26 1.43; O -2.24 2.55 -0.14; O 2.30 -1.20 2.29", "imaginary_wavenumber_cm⁻¹": 163}, "end": {"metals_about_the_emptied_site": "InGaZn"}, "end_over_the_start_eV": {"r²SCAN": 0.35, "HSE06": 0.54, "DD-PBE0": 0.6, "HISS": 0.77, "HSE06, relaxed": 0.55}, "barrier_eV": {"r²SCAN": 0.84, "HSE06": 1.06, "DD-PBE0": 1.12, "HISS": 1.29, "HSE06, relaxed": 1.06}, "barrier's_range_across_methods": {"eV": 0.45, "percent_of_their_mean": 42}, "zero-point_change_eV": -0.09, "rates": {"100 °C": {"prefactor_THz": 27.0, "log10_of_the_rate_per_second": {"r²SCAN": 2.1, "HSE06": -0.8, "DD-PBE0": -1.7, "HISS": -4.0, "HSE06, relaxed": -0.9}, "range_in_decades": 6.1}, "250 °C": {"prefactor_THz": 17.0, "log10_of_the_rate_per_second": {"r²SCAN": 5.2, "HSE06": 3.1, "DD-PBE0": 2.4, "HISS": 0.8, "HSE06, relaxed": 3.0}, "range_in_decades": 4.3}, "400 °C": {"prefactor_THz": 14.0, "log10_of_the_rate_per_second": {"r²SCAN": 6.9, "HSE06": 5.2, "DD-PBE0": 4.8, "HISS": 3.5, "HSE06, relaxed": 5.2}, "range_in_decades": 3.4}}}, {"hop": "the vacancy moves", "saddles_on_the_way": 4, "film's_change": {"furthest_move": "O by 1.77 Å", "move_over_0.5_Å": "6 O, 3 Ga and 1 Zn", "bonds_broken": "1 In–O, 6 Ga–O and 2 Zn–O", "bonds_made": "4 In–O, 5 Ga–O and 2 Zn–O"}, "saddle": {"its_unstable_mode_moves_most": "O", "moving_O's_metals": "Ga at 1.90 Å (5 O), In at 2.14 Å (6 O), In at 2.40 Å (6 O)", "atoms_within_3.5_Å_of_the_moving_O_xyz": "O 0.00 0.00 0.00; Ga -0.10 1.23 -1.44; In -0.09 0.05 2.14; In 2.20 -0.66 -0.70; Ga -2.26 -0.56 -0.95; O 1.22 0.12 -2.36; O -1.44 2.37 -0.59; O -1.51 0.32 -2.40; O -1.18 -1.75 2.06; O 1.28 -2.74 0.24; O 0.36 2.44 1.82; O -1.94 1.18 2.19; O 2.99 1.03 0.47; Ga -1.43 2.66 1.21; Ga -0.21 -3.10 1.33; O 1.69 -1.25 2.68", "imaginary_wavenumber_cm⁻¹": 158}, "end": {"metals_about_the_emptied_site": "In2Ga2"}, "end_over_the_start_eV": {"r²SCAN": 1.13, "HSE06": 1.25, "DD-PBE0": 1.27, "HISS": 1.33, "HSE06, relaxed": 1.26}, "barrier_eV": {"r²SCAN": 1.51, "HSE06": 1.72, "DD-PBE0": 1.78, "HISS": 1.95, "HSE06, relaxed": 1.74}, "barrier's_range_across_methods": {"eV": 0.44, "percent_of_their_mean": 25}, "zero-point_change_eV": -0.08, "rates": {"100 °C": {"prefactor_THz": 130.0, "log10_of_the_rate_per_second": {"r²SCAN": -6.3, "HSE06": -9.2, "DD-PBE0": -9.9, "HISS": -12.2, "HSE06, relaxed": -9.3}, "range_in_decades": 5.9}, "250 °C": {"prefactor_THz": 100.0, "log10_of_the_rate_per_second": {"r²SCAN": -0.5, "HSE06": -2.6, "DD-PBE0": -3.1, "HISS": -4.8, "HSE06, relaxed": -2.7}, "range_in_decades": 4.2}, "400 °C": {"prefactor_THz": 90.0, "log10_of_the_rate_per_second": {"r²SCAN": 2.6, "HSE06": 1.0, "DD-PBE0": 0.6, "HISS": -0.6, "HSE06, relaxed": 1.0}, "range_in_decades": 3.3}}}, {"hop": "the vacancy moves", "saddles_on_the_way": 6, "film's_change": {"furthest_move": "O by 2.78 Å", "move_over_0.5_Å": "8 O, 3 Zn, 3 Ga and 1 In", "bonds_broken": "5 Ga–O and 6 Zn–O", "bonds_made": "4 In–O, 5 Ga–O and 3 Zn–O"}, "saddle": {"its_unstable_mode_moves_most": "O", "moving_O's_metals": "Ga at 1.81 Å (4 O), In at 2.07 Å (5 O), Ga at 2.29 Å (6 O)", "atoms_within_3.5_Å_of_the_moving_O_xyz": "O 0.00 0.00 0.00; Ga -1.48 -0.07 -1.04; In 0.81 0.78 1.74; Ga 0.73 1.71 -1.32; O 2.04 1.77 0.21; O -0.73 0.90 -2.52; Ga 0.80 -2.48 1.14; O 1.89 0.50 -2.22; O 1.67 -1.09 2.19; O -2.16 -1.76 -1.14; O -0.92 1.97 2.10; O -0.55 2.95 -0.62; O -2.89 1.04 -0.50; O 2.15 -2.31 -0.06", "imaginary_wavenumber_cm⁻¹": 135}, "end": {"metals_about_the_emptied_site": "InGaZn2"}, "end_over_the_start_eV": {"r²SCAN": 0.52, "HSE06": 0.53, "DD-PBE0": 0.52, "HISS": 0.49, "HSE06, relaxed": 0.54}, "barrier_eV": {"r²SCAN": 1.59, "HSE06": 1.68, "DD-PBE0": 1.7, "HISS": 1.76, "HSE06, relaxed": 1.69}, "barrier's_range_across_methods": {"eV": 0.17, "percent_of_their_mean": 10}, "zero-point_change_eV": -0.01, "other_saddles_that_slow_it": [{"over_r²SCAN's_highest_eV": {"r²SCAN": 0.0, "HSE06": 0.0, "DD-PBE0": -0.01, "HISS": -0.04}, "imaginary_wavenumber_cm⁻¹": 142, "zero-point_change_eV": 0.0, "prefactor_THz": {"100 °C": 1.4, "250 °C": 1.4, "400 °C": 1.5}}], "rates": {"100 °C": {"prefactor_THz": 2.6, "log10_of_the_rate_per_second": {"r²SCAN": -9.5, "HSE06": -10.7, "DD-PBE0": -10.9, "HISS": -11.6, "HSE06, relaxed": -10.9}, "range_in_decades": 2.1}, "250 °C": {"prefactor_THz": 2.5, "log10_of_the_rate_per_second": {"r²SCAN": -3.3, "HSE06": -4.2, "DD-PBE0": -4.4, "HISS": -4.8, "HSE06, relaxed": -4.3}, "range_in_decades": 1.5}, "400 °C": {"prefactor_THz": 2.4, "log10_of_the_rate_per_second": {"r²SCAN": 0.1, "HSE06": -0.6, "DD-PBE0": -0.7, "HISS": -1.1, "HSE06, relaxed": -0.7}, "range_in_decades": 1.1}}, "notes": ["Its rates count the other saddle given too, while the barrier and the prefactor beside them are those of r²SCAN's highest alone. A height over it is from single points at both saddles, as the search left them, with spin tested only at a narrow gap. Relaxed HSE06 takes HSE06's."]}]}, {"charge": "0", "start": {"vacant_O_site_in_the_perfect_film": {"its_metals_(and_how_many_O_each_has)": "Ga at 1.95 Å (4 O), Ga at 1.98 Å (5 O), Zn at 2.03 Å (4 O), In at 2.16 Å (5 O)", "Bader_charge_e": -1.32, "electron's_potential_energy_over_the_mean_at_O_eV": -0.36}, "trapped_electrons": {"of_the_highest_filled_level": "Ga with 3 O has 17% (and gains 0.61 e), In with 4 O has 15% (and gains 0.50 e), Zn with 3 O has 8% (and gains 0.15 e)", "closest_of_those_metals": "Ga–In at 2.67 Å, against 3.50 in the perfect film"}}, "search": "13 relaxations at neighbouring places, 23 NEBs and 27 saddles", "ionising": "It can give electrons to the conduction band. In r²SCAN the lowest such way found has its top 0.52 eV over the start. That is only an upper bound, and has no rate, since the band lies well over its true edge at this k-point. That way is lower than any hop that was found at this charge, so in r²SCAN it would probably ionise first.", "hops": [{"hop": "the vacancy moves", "saddles_on_the_way": 2, "at_the_highest": "a rearrangement on the way", "film's_change": {"furthest_move": "O by 1.99 Å", "move_over_0.5_Å": "6 O, 1 Ga, 2 Zn and 2 In", "bonds_broken": "4 In–O, 2 Ga–O and 1 Zn–O", "bonds_made": "2 In–O, 7 Ga–O and 1 Zn–O"}, "saddle": {"its_unstable_mode_moves_most": "O", "moving_O's_metals": "Ga at 1.90 Å (4 O), Zn at 1.95 Å (3 O), In at 2.12 Å (5 O)", "atoms_within_3.5_Å_of_the_moving_O_xyz": "O 0.00 0.00 0.00; Ga -0.67 1.61 -0.75; Zn 1.40 0.40 1.30; In -1.31 -1.42 -0.87; Ga -1.17 -0.27 2.20; O -1.95 0.56 -1.59; O -1.42 -1.82 1.20; Zn 1.82 0.85 -1.95; O 2.71 0.98 0.00; O 0.79 2.40 -1.49; O -1.34 2.74 0.55; O 1.82 -0.97 2.58; O -2.75 0.71 1.97; O 1.69 -0.82 -2.95", "imaginary_wavenumber_cm⁻¹": 141}, "end": {"trapped_electrons": {"of_the_highest_filled_level": "In with 3 O has 24% (and gains 0.74 e), Zn with 3 O has 19% (and gains 0.38 e)", "closest_of_those_metals": "In–Zn at 2.57 Å, against 3.53 in the perfect film"}, "metals_about_the_emptied_site": "InGaZn2"}, "end_over_the_start_eV": {"r²SCAN": 1.23, "HSE06": 1.1, "DD-PBE0": 1.04, "HISS": 1.0, "HSE06, relaxed": 1.07}, "barrier_eV": {"r²SCAN": 1.48, "HSE06": 1.39, "DD-PBE0": 1.35, "HISS": 1.35, "HSE06, relaxed": 1.39}, "barrier's_range_across_methods": {"eV": 0.13, "percent_of_their_mean": 9}, "zero-point_change_eV": 0.06, "rates": {"100 °C": {"prefactor_THz": 0.33, "log10_of_the_rate_per_second": {"r²SCAN": -8.5, "HSE06": -7.3, "DD-PBE0": -6.7, "HISS": -6.7, "HSE06, relaxed": -7.2}, "range_in_decades": 1.8}, "250 °C": {"prefactor_THz": 0.47, "log10_of_the_rate_per_second": {"r²SCAN": -2.6, "HSE06": -1.7, "DD-PBE0": -1.4, "HISS": -1.4, "HSE06, relaxed": -1.7}, "range_in_decades": 1.3}, "400 °C": {"prefactor_THz": 0.54, "log10_of_the_rate_per_second": {"r²SCAN": 0.6, "HSE06": 1.3, "DD-PBE0": 1.6, "HISS": 1.6, "HSE06, relaxed": 1.3}, "range_in_decades": 1.0}}}]}], "note_on_the_runs": "A run of rough relaxations has up to four, with the time of all and the steps of the longest.", "run_times": ["rough r²SCAN relaxations of a search, in our DFT code, 13 runs (170 atoms): 53 to 472 s each on 8 vCPUs (AMD EPYC).", "rough r²SCAN bands, with their saddles and descents, in our DFT code, 62 runs (170 atoms): 153 to 1,561 s each on 8 vCPUs (AMD EPYC, AMD EPYC 9755, Intel Xeon).", "a rough r²SCAN saddle and its descents, in our DFT code, 5 runs (170 atoms): 297 to 381 s each on 4 vCPUs (AMD EPYC 9755).", "r²SCAN saddle search and single point, in our DFT code, 5 runs (170 atoms): 223 to 470 s each on 8 vCPUs (AMD EPYC).", "single points in HSE06, DD-PBE0, HISS, with the search for lower states, in our DFT code, 2 runs (170 atoms): 38 to 44 s each on one H100.", "HSE06 saddle search and single point, in our DFT code (170 atoms): 35 s on one H100.", "r²SCAN relaxation and single point, in our DFT code, 4 runs (170 atoms): 155 to 260 s each on 8 vCPUs (AMD EPYC).", "HSE06 relaxation and single point, in our DFT code (170 atoms): 22 s on one H100.", "the whole cell's rough r²SCAN force constants, by finite differences, in our DFT code, 3 runs (170 atoms): 188 to 197 s each on one H100.", "single points in HSE06, DD-PBE0, HISS, with the search for lower states, in our DFT code, 6 runs (170 atoms): 36 to 56 s each on one H200.", "HSE06 saddle search and single point, in our DFT code, 3 runs (170 atoms): 29 to 34 s each on one H200.", "HSE06 relaxation and single point, in our DFT code, 3 runs (170 atoms): 25 to 35 s each on one H200.", "the whole cell's rough r²SCAN force constants, by finite differences, in our DFT code, 4 runs (170 atoms): 164 to 194 s each on one H200.", "single points in r²SCAN, HSE06, DD-PBE0, HISS, with the search for lower states, in our DFT code, 2 runs (170 atoms): 39 to 42 s each on one H100."]}